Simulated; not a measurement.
{"material": "F-43m CuBr(100) on Fd-3m C(100)", "family": "junctions of semiconductors and insulators", "design": {"substrate": "C", "film": "CuBr", "fit": 1}, "method": "One abrupt interface between two stoichiometric slabs in vacuum, at 0 K, with the film strained to the substrate. Indices are on the axes of each space group's standard setting. Each crystal was relaxed beforehand in r²SCAN+rVV10 in VASP. The learned potential PET-MAD ranked its faces and endings, and with D3 chose the arrangement, and but for magnetic metals and some other magnets set the film's thinning and inner displacements and each slab's far face, which DFT holds as they are. r²SCAN+rVV10 in our DFT code (PAW, 480 eV, dipole correction) relaxed up to 6 Å on each side of the interface, and the same atoms of each slab alone, for up to three pairs of endings. The values are those of the pair with the highest work of separation less the cost of its two cuts, which is the potential's less what the bare slabs gain in DFT. A bare slab of diamond, Si, Ge or SiC is then run again, as a single point, from parallel and opposed spins on its atoms that lack a fourth neighbour. If that lowers it by over 0.02 J/m², the joined cell is run from the same start. The bare slab is also started with 2 µB on any atom that has only two neighbours, and relaxed from that. A cell that spin lowers by over 0.005 J/m², and leaves with a force of over 0.3 eV/Å, is relaxed again with it, and each cell's lowest state counts. That is done for the first pair of endings, and for any other that trails it by less than the first's bare slabs gain plus 0.15 J/m², and their ranking then counts each joined cell's gain too. Band edges are those of the unstrained bulk crystals in HSE06, plus any spin–orbit shift, lined up by the atoms' potentials in each slab's middle, and followed to the interface along any field there. The spin–orbit shifts of CuBr are from r²SCAN in VASP.", "check_against_measurements": {"summary": "The valence offsets were compared with published measurements on 103 pairs, whatever face was measured, and the conduction offsets on 40, many of them derived from measured gaps. They were 0.91 and 0.93 eV off (root mean square). Half of the valence offsets were within 0.38 eV, but 19 missed by over 1 eV, and the worst by 3.9 eV. Sorted afterwards, those with a face that is said to be made neutral by a partly filled plane, or with a warning of a field, did no better than predicting no change, and those with a gap of over 6 eV were about 1.2 eV off. The work and the dipole are unchecked. About a fifth of the library was added after this comparison: most of its magnets, ordered alloys and semimetals, every crystal of over 24 atoms, and those with Pr, Nd or a noble gas.", "properties": {"valence offset": {"bar": "missed, with a mean error in a change of 0.92 eV, against a bar of 0.35 and 1.76 for predicting no change", "least_change_taken_as_resolved": "0.95 eV"}, "conduction offset": {"bar": "missed, with a mean error in a change of 0.70 eV, against a bar of 0.35 and 1.42 for predicting no change", "least_change_taken_as_resolved": "0.95 eV"}}}, "known_limit": "Our DFT code often warns that a k-mesh, which is shifted off Γ, lacks the crystal's symmetry. For 107 bulk crystals with that warning, the HSE06 gaps were within 0.1 eV of VASP's. Its effect on the slabs is untested.", "warnings": ["Nothing tests how far the two crystals would react in time, or whether this interface could be grown. Other faces, endings or oxygen contents can give very different values."], "caution": "Some of these results are doubtful; see the notes after them.", "substrate": {"formula": "C", "space_group": "Fd-3m", "lattice_lengths_A": [3.559, 3.559, 3.559], "face": "(100)", "cells_in_the_ending": 1, "outer_planes_before_relaxing": "C, C at 0.9 Å, C at 1.8 Å, C at 2.7 Å", "hse06_gap_eV": 5.3, "r2scan_rvv10_gap_without_spin_orbit_coupling_eV": 4.34, "spin_orbit_coupling_included": false, "bare_ionisation_energy_eV": null, "bare_electron_affinity_eV": null}, "film": {"formula": "CuBr", "space_group": "F-43m", "lattice_lengths_A": [5.624, 5.624, 5.624], "face": "(100)", "cells_in_the_ending": 2, "outer_planes_before_relaxing": "Br, Cu₂ at 1.4 Å, Br₂ at 2.8 Å", "on_the_relaxed_bare_face": "each element's outermost atom lies at a depth of 0.0 Å for Br and 1.8 Å for Cu", "note": "The lattice lengths are the unstrained crystal's, and the bare levels the strained film's.", "hse06_gap_eV": 2.19, "r2scan_rvv10_gap_without_spin_orbit_coupling_eV": 0.88, "spin_orbit_coupling_included": true, "bare_ionisation_energy_eV": null, "bare_electron_affinity_eV": null}, "fit": "2 cells of CuBr(100) on 5 of C(100), with [001] along [01-3], in 31.7 Å² and 122 atoms; the film is strained by +0.1% and +0.1% in the plane and +0.0% along its normal", "values": {"valence_offset_eV": 0.68, "conduction_offset_eV": -2.44, "work_of_separation_J_per_m2": null, "shortest_distance_across_A": 1.9, "interface_dipole_eV": null, "alignment": "straddling (type I), with the lower conduction edge in CuBr and the higher valence edge in CuBr"}, "standard_errors": {}, "definitions": {"valence_offset_eV": "The film's valence edge less the substrate's.", "conduction_offset_eV": "The film's conduction edge less the substrate's.", "work_of_separation_J_per_m2": "The energy to part the interface into two relaxed slabs, with the film still strained.", "shortest_distance_across_A": "The shortest distance between an atom of the substrate and one of the film.", "interface_dipole_eV": "How far joining raises the film's levels against the substrate's, from where a common vacuum level puts them."}, "search": ["C ends, before relaxing and in one cell of its face, in C, C at 0.9 Å, C at 1.8 Å, C at 2.7 Å", "CuBr(100) is made neutral by a partly filled outer plane, and ends, before relaxing and in 2 cells of its face, in Br, Cu₂ at 1.4 Å, Br₂ at 2.8 Å", "the far face of C, away from the interface, is capped with hydrogen, which the count of atoms includes"], "other_endings": [], "bonding": "shortest distance across 1.90 Å (Cu–C, the film's atom first); contacts within 1.17 times their covalent radii and 0.7 Å of both atoms' shortest: Cu–C 9.5 per nm² at 1.90–1.98 Å, Br–C 3.2 per nm² at 1.96 Å", "structure": {"cell_A": [[2.516, 5.033, 0.0], [-5.033, 2.516, 0.0], [0.0, 0.0, 51.2]], "symbols": "C C C C C C C C C C C C C C C C H H C C C C C C C C C C C C C C C C H H C C C C C C C C C C C C C C C C H H C C C C C C C C C C C C C C C C H H C C C C C C C C C C C C C C C C H H Br Cu Cu Br Br Cu Cu Br Br Cu Cu Br Br Cu Cu Br Br Cu Cu Br Br Cu Cu Br Br Cu Cu Br Br Cu Cu Br", "substrate_atoms": 90, "positions_from_the_learned_potential_A": [[-2.37, 3.78, 7.63], [-2.52, 2.52, 8.47], [-1.26, 2.52, 9.37], [-1.26, 3.77, 10.25], [-2.52, 3.77, 11.14], [-2.52, 2.52, 12.02], [-1.26, 2.52, 12.91], [-1.26, 3.77, 13.8], [-2.52, 3.77, 14.69], [-2.52, 2.52, 15.58], [-1.26, 2.52, 16.47], [-1.26, 3.78, 17.35], [-2.52, 3.81, 18.27], [-2.5, 2.59, 19.13], [-1.25, 2.5, 20.02], [-0.74, 3.77, 20.73], [-2.76, 3.78, 6.62], [-1.36, 3.77, 7.38], [-2.37, 6.29, 7.63], [-2.52, 5.03, 8.47], [-1.26, 5.03, 9.37], [-1.26, 6.29, 10.25], [-2.52, 6.29, 11.14], [-2.52, 5.03, 12.02], [-1.26, 5.03, 12.91], [-1.26, 6.29, 13.8], [-2.52, 6.29, 14.69], [-2.52, 5.03, 15.58], [-1.26, 5.03, 16.47], [-1.26, 6.3, 17.36], [-2.52, 6.29, 18.3], [-2.51, 5.06, 19.22], [-1.16, 5.06, 20.04], [-0.74, 6.3, 20.85], [-2.76, 6.29, 6.62], [-1.36, 6.29, 7.38], [0.15, 1.26, 7.63], [2.51, 5.03, 8.47], [-3.78, 2.52, 9.37], [-3.77, 3.77, 10.25], [-0.0, 1.26, 11.14], [0.0, 0.0, 12.02], [-3.77, 2.52, 12.91], [-3.77, 3.77, 13.8], [-0.0, 1.26, 14.69], [0.0, 0.0, 15.58], [-3.77, 2.52, 16.47], [-3.77, 3.77, 17.37], [-0.0, 1.22, 18.25], [-2.52, 7.52, 19.21], [-3.71, 2.54, 20.11], [-3.81, 3.79, 20.98], [-0.25, 1.26, 6.62], [-3.88, 3.77, 7.38], [0.15, 3.78, 7.63], [-0.01, 2.52, 8.47], [1.26, 2.52, 9.37], [1.26, 3.77, 10.25], [-0.0, 3.77, 11.14], [-0.0, 2.52, 12.02], [1.26, 2.52, 12.91], [1.26, 3.77, 13.8], [-0.0, 3.77, 14.69], [-0.0, 2.52, 15.58], [1.26, 2.52, 16.47], [1.26, 3.76, 17.37], [-0.01, 3.76, 18.22], [-0.02, 2.43, 19.09], [1.19, 2.48, 20.09], [0.66, 3.76, 20.7], [-0.25, 3.78, 6.62], [1.15, 3.77, 7.38], [-2.37, 1.26, 7.63], [-0.01, 5.03, 8.47], [1.26, 5.03, 9.37], [-1.26, 1.26, 10.25], [-0.0, 6.29, 11.14], [-0.0, 5.03, 12.02], [1.26, 5.03, 12.91], [-1.26, 1.26, 13.8], [-0.0, 6.29, 14.69], [-0.0, 5.03, 15.58], [1.26, 5.03, 16.47], [-1.26, 1.26, 17.35], [-2.51, 1.29, 18.22], [-0.0, 5.06, 19.03], [1.17, 5.03, 20.03], [-1.61, 1.26, 20.85], [-0.25, 6.29, 6.62], [-1.36, 1.26, 7.38], [0.13, 2.91, 44.58], [0.55, 1.7, 42.67], [-0.27, 4.11, 42.66], [-2.38, 4.16, 41.49], [1.4, 5.42, 41.5], [-1.75, 2.27, 40.1], [-3.01, 6.06, 40.1], [0.14, 2.9, 38.68], [-1.12, 6.67, 38.68], [-4.27, 3.53, 37.28], [-0.49, 4.79, 37.28], [-2.38, 4.16, 35.87], [1.4, 5.41, 35.87], [-1.75, 2.27, 34.46], [-3.01, 6.04, 34.46], [0.14, 2.9, 33.06], [-1.12, 6.67, 33.06], [-4.27, 3.53, 31.65], [-0.49, 4.79, 31.65], [-2.38, 4.16, 30.25], [1.4, 5.41, 30.25], [-1.75, 2.27, 28.84], [-3.01, 6.04, 28.84], [0.13, 2.97, 27.46], [-1.13, 6.65, 27.48], [-4.39, 3.56, 26.11], [-0.47, 4.93, 25.89], [-2.33, 3.83, 24.87], [1.45, 5.49, 24.57], [-0.25, 1.04, 22.29], [-2.84, 3.99, 22.58], [-1.51, 6.21, 22.66]], "relaxed_positions_A": [[-2.37, 3.78, 7.63], [-2.52, 2.52, 8.47], [-1.26, 2.52, 9.37], [-1.26, 3.77, 10.25], [-2.52, 3.77, 11.14], [-2.52, 2.52, 12.02], [-1.26, 2.52, 12.91], [-1.26, 3.77, 13.8], [-2.52, 3.77, 14.69], [-2.52, 2.52, 15.58], [-1.26, 2.52, 16.47], [-1.27, 3.78, 17.36], [-2.52, 3.8, 18.28], [-2.5, 2.58, 19.14], [-1.25, 2.5, 20.03], [-0.73, 3.77, 20.73], [-2.76, 3.78, 6.62], [-1.36, 3.77, 7.38], [-2.37, 6.29, 7.63], [-2.52, 5.03, 8.47], [-1.26, 5.03, 9.37], [-1.26, 6.29, 10.25], [-2.52, 6.29, 11.14], [-2.52, 5.03, 12.02], [-1.26, 5.03, 12.91], [-1.26, 6.29, 13.8], [-2.52, 6.29, 14.69], [-2.52, 5.03, 15.58], [-1.26, 5.03, 16.47], [-1.27, 6.3, 17.37], [-2.52, 6.29, 18.3], [-2.51, 5.06, 19.23], [-1.16, 5.06, 20.05], [-0.75, 6.3, 20.86], [-2.76, 6.29, 6.62], [-1.36, 6.29, 7.38], [0.15, 1.26, 7.63], [2.51, 5.03, 8.47], [-3.78, 2.52, 9.37], [-3.77, 3.77, 10.25], [-0.0, 1.26, 11.14], [0.0, 0.0, 12.02], [-3.77, 2.52, 12.91], [-3.77, 3.77, 13.8], [0.0, 1.26, 14.69], [0.0, 0.0, 15.58], [-3.77, 2.52, 16.47], [-3.77, 3.77, 17.37], [0.0, 1.22, 18.25], [-2.53, 7.52, 19.22], [-3.72, 2.54, 20.11], [-3.82, 3.78, 20.99], [-0.25, 1.26, 6.62], [-3.88, 3.77, 7.38], [0.15, 3.78, 7.63], [-0.01, 2.52, 8.47], [1.26, 2.52, 9.37], [1.26, 3.77, 10.25], [-0.0, 3.77, 11.14], [0.0, 2.52, 12.02], [1.26, 2.52, 12.91], [1.26, 3.77, 13.8], [0.0, 3.77, 14.69], [0.0, 2.52, 15.58], [1.26, 2.52, 16.47], [1.26, 3.77, 17.37], [-0.01, 3.76, 18.22], [-0.02, 2.44, 19.1], [1.2, 2.48, 20.1], [0.67, 3.76, 20.71], [-0.25, 3.78, 6.62], [1.15, 3.77, 7.38], [-2.37, 1.26, 7.63], [-0.01, 5.03, 8.47], [1.26, 5.03, 9.37], [-1.26, 1.26, 10.25], [-0.0, 6.29, 11.14], [0.0, 5.03, 12.02], [1.26, 5.03, 12.91], [-1.26, 1.26, 13.8], [0.0, 6.29, 14.69], [0.0, 5.03, 15.58], [1.26, 5.03, 16.47], [-1.26, 1.26, 17.35], [-2.51, 1.29, 18.22], [-0.0, 5.06, 19.03], [1.17, 5.04, 20.04], [-1.61, 1.26, 20.86], [-0.25, 6.29, 6.62], [-1.36, 1.26, 7.38], [0.13, 2.9, 44.6], [0.54, 1.69, 42.69], [-0.28, 4.1, 42.68], [-2.39, 4.15, 41.5], [1.4, 5.41, 41.52], [-1.75, 2.26, 40.12], [-3.02, 6.04, 40.12], [0.13, 2.89, 38.7], [-1.12, 6.66, 38.7], [-4.27, 3.52, 37.29], [-0.49, 4.77, 37.29], [-2.38, 4.15, 35.89], [1.39, 5.4, 35.89], [-1.75, 2.26, 34.48], [-3.01, 6.03, 34.48], [0.13, 2.89, 33.07], [-1.12, 6.66, 33.07], [-4.27, 3.52, 31.67], [-0.49, 4.77, 31.67], [-2.38, 4.15, 30.26], [1.39, 5.4, 30.26], [-1.75, 2.26, 28.86], [-3.01, 6.03, 28.86], [0.13, 2.95, 27.46], [-1.13, 6.64, 27.48], [-4.44, 3.51, 26.12], [-0.44, 4.87, 25.94], [-2.36, 3.85, 24.89], [1.42, 5.48, 24.54], [-0.24, 1.1, 22.29], [-2.85, 4.0, 22.61], [-1.51, 6.15, 22.66]], "largest_force_eV_per_A": 0.171}, "spins_of_the_dangling_bonds": ["from a start with 2 µB on any atom with only two neighbours, and in our DFT code's spheres, the 5 atoms with dangling bonds on C's joining face keep 0.16 to 0.64 µB, of both signs, when it's bare, and next to none in the joined cell, which started with parallel spins", "spin on the dangling bonds of its joining face lowers C's bare slab by 0.17 J/m², once it's relaxed again", "starting the dangling bonds with spin lowers the joined cell by next to nothing"], "notes_on_the_results": {"warnings": ["Alone, the slab of C has states deep in its gap, as a face that isn't fully reconstructed does. Its bare levels, the dipole and the work may therefore be far from a real surface's, and so may the line-up where the crystals hardly bond.", "CuBr's bare levels, and so the dipole, are those of its partly filled plane, and may be far from a real surface's. So may the line-up, where the crystals hardly bond.", "The joined cell has rearranged, moving an atom of Cu in CuBr by 2.1 Å, and another search could end elsewhere.", "The dangling bonds' spins were started only in the collinear ways that the method names, on structures that were found without them. r²SCAN often favours magnetism too much, and the real face may have none.", "The bare face of C has an atom with only two neighbours. Such an atom's two spins can lie parallel or paired at nearly the same energy, with quite different levels.", "DFT also relaxed another pair of endings, which ranked 0.85 J/m² behind before those spins were tried. That is more than the spins are likely to make up, so it wasn't run with them, and its values aren't given."], "why_null": "Values of bare_ionisation_energy_eV, bare_electron_affinity_eV, work_of_separation_J_per_m2 and interface_dipole_eV that aren't known to be sound are left out."}, "run_times": ["structure search with the learned potential PET-MAD and D3 (122 atoms): 603 s on 16 vCPUs (AMD EPYC).", "r²SCAN+rVV10 potentials and edges of a bulk crystal in our DFT code, 2 runs (2 atoms): 6 to 7 s each on 16 vCPUs (AMD EPYC).", "HSE06 band edges of a bulk crystal in our DFT code, 2 runs (2 atoms): 4 to 6 s each on 16 vCPUs (AMD EPYC).", "r²SCAN+rVV10 relaxation of a slab in our DFT code, 5 runs (32 to 122 atoms): 68 to 1,985 s each on 16 vCPUs (AMD EPYC, Intel Xeon).", "r²SCAN+rVV10 single point of a slab in our DFT code, 5 runs (32 to 122 atoms): 27 to 134 s each on 16 vCPUs (Intel Xeon).", "r²SCAN+rVV10 single point of a slab, from further starts of its spins, in our DFT code, 6 runs (90 to 122 atoms): 42 to 805 s each on 16 vCPUs (Intel Xeon).", "r²SCAN+rVV10 relaxation of a slab, from further starts of its spins, in our DFT code, 5 runs (90 atoms): 583 to 1,346 s each on 16 vCPUs (AMD EPYC, Intel Xeon).", "HSE06 band edges of C, at listed points and over the zone, in our DFT code (2 atoms): 6 s on 16 vCPUs (AMD EPYC).", "HSE06 band edges of CuBr, at listed points and over the zone, in our DFT code (2 atoms): 9 s on 16 vCPUs (AMD EPYC)."]}